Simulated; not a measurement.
{"material": "Fm-3m MnS(100) on Pm-3m SrMnO₃(100)", "family": "junctions of semiconductors and insulators", "design": {"substrate": "SrMnO3", "film": "MnS", "fit": 1}, "method": "One abrupt interface between two stoichiometric slabs in vacuum, at 0 K, with the film strained to the substrate. Indices are on the axes of each space group's standard setting. Each crystal was relaxed beforehand in r²SCAN+rVV10 in VASP. The learned potential PET-MAD ranked its faces and endings, and with D3 chose the arrangement, and but for magnetic metals and some other magnets set the film's thinning and inner displacements and each slab's far face, which DFT holds as they are. r²SCAN+rVV10 in our DFT code (PAW, 480 eV, dipole correction) relaxed up to 6 Å on each side of the interface, and the same atoms of each slab alone, for up to three pairs of endings. The values are those of the pair with the highest work of separation less the cost of its two cuts, which is the potential's less what the bare slabs gain in DFT. Band edges are those of the unstrained bulk crystals in HSE06, plus any spin–orbit shift from r²SCAN in VASP, lined up by the atoms' potentials in each slab's middle, and followed to the interface along any field there.", "check_against_measurements": {"summary": "The valence offsets were compared with published measurements on 103 pairs, whatever face was measured, and the conduction offsets on 40, many of them derived from measured gaps. They were 0.91 and 0.93 eV off (root mean square). Half of the valence offsets were within 0.38 eV, but 19 missed by over 1 eV, and the worst by 3.9 eV. Sorted afterwards, those with a face that is said to be made neutral by a partly filled plane, or with a warning of a field, did no better than predicting no change, and those with a gap of over 6 eV were about 1.2 eV off. The work and the dipole are unchecked. About a fifth of the library was added after this comparison: most of its magnets, ordered alloys and semimetals, every crystal of over 24 atoms, and those with Pr, Nd or a noble gas.", "properties": {"valence offset": {"bar": "missed, with a mean error in a change of 0.92 eV, against a bar of 0.35 and 1.76 for predicting no change", "least_change_taken_as_resolved": "0.95 eV"}, "conduction offset": {"bar": "missed, with a mean error in a change of 0.70 eV, against a bar of 0.35 and 1.42 for predicting no change", "least_change_taken_as_resolved": "0.95 eV"}}}, "known_limit": "Our DFT code often warns that a k-mesh, which is shifted off Γ, lacks the crystal's symmetry. For 107 bulk crystals with that warning, the HSE06 gaps were within 0.1 eV of VASP's. Its effect on the slabs is untested.", "warnings": ["HSE06 can miss a magnet's gap by over 1 eV. It makes those of iron(III)'s and chromium(III)'s oxides too wide, and those of manganese(II)'s compounds too narrow.", "Only one relative direction of the two magnets' spins was tried.", "Nothing tests how far the two crystals would react in time, or whether this interface could be grown. Other faces, endings or oxygen contents can give very different values."], "caution": "Some of these results are doubtful; see the notes after them.", "substrate": {"formula": "SrMnO3", "space_group": "Pm-3m", "lattice_lengths_A": [3.789, 3.789, 3.789], "face": "(100)", "cells_in_the_ending": 1, "outer_planes_before_relaxing": "Mn₂O₄, Sr₂O₂ at 1.9 Å", "on_the_relaxed_bare_face": "each element's outermost atom lies at a depth of 0.0 Å for O, 0.1 Å for Mn and 1.8 Å for Sr", "space_group_note": "The group is that without the spins. The cell was relaxed in a magnetic order of lower symmetry.", "hse06_gap_eV": 1.95, "r2scan_rvv10_gap_without_spin_orbit_coupling_eV": 0.97, "spin_orbit_coupling_included": false, "bare_ionisation_energy_eV": 7.91, "bare_electron_affinity_eV": 5.96}, "film": {"formula": "MnS", "space_group": "Fm-3m", "lattice_lengths_A": [5.145, 5.145, 5.145], "face": "(100)", "cells_in_the_ending": 1, "outer_planes_before_relaxing": "Mn₂S₂, Mn₂S₂ at 2.6 Å", "on_the_relaxed_bare_face": "each element's outermost atom lies at a depth of 0.0 Å for S and 0.2 Å for Mn", "space_group_note": "The group is that without the spins. The cell was relaxed in a magnetic order of lower symmetry.", "note": "The lattice lengths are the unstrained crystal's, and the bare levels the strained film's.", "hse06_gap_eV": 2.82, "r2scan_rvv10_gap_without_spin_orbit_coupling_eV": 1.64, "spin_orbit_coupling_included": false, "bare_ionisation_energy_eV": 5.26, "bare_electron_affinity_eV": 2.45}, "fit": "2 cells of MnS(100) on 2 of SrMnO₃(100), with [011] along [001], in 57.4 Å² and 176 atoms; the film is strained by +4.4% and +3.9% in the plane and −2.0% along its normal", "values": {"valence_offset_eV": 1.39, "conduction_offset_eV": 2.26, "work_of_separation_J_per_m2": 2.2, "shortest_distance_across_A": 2.2, "interface_dipole_eV": -1.25, "alignment": "staggered (type II), with the lower conduction edge in SrMnO₃ and the higher valence edge in MnS"}, "standard_errors": {"valence_offset_eV": 0.2, "conduction_offset_eV": 0.2, "interface_dipole_eV": 0.2}, "definitions": {"valence_offset_eV": "The film's valence edge less the substrate's.", "conduction_offset_eV": "The film's conduction edge less the substrate's.", "work_of_separation_J_per_m2": "The energy to part the interface into two relaxed slabs, with the film still strained.", "shortest_distance_across_A": "The shortest distance between an atom of the substrate and one of the film.", "interface_dipole_eV": "How far joining raises the film's levels against the substrate's, from where a common vacuum level puts them.", "standard_errors": "Rough allowances for tied endings, a field in a slab, charge in r²SCAN's bands or a semimetal's gap on the k-mesh. They aren't statistical, and leave out the method's own error."}, "search": ["the learned potential PET-MAD, with D3's dispersion, relaxed 32 placings of 2 pairs of endings, and has a work of separation of 1.70 J/m² for this one", "SrMnO₃ ends, before relaxing and in one cell of its face, in Mn₂O₄, Sr₂O₂ at 1.9 Å", "MnS ends, before relaxing and in one cell of its face, in Mn₂S₂, Mn₂S₂ at 2.6 Å", "the potential has no spin, and was given Ge in place of Mn and Mg in place of Mn"], "other_endings": ["in the same DFT with SrMnO₃ ending in Sr₂O₂, Mn₂O₄ at 1.9 Å, which ranks 1.08 J/m² behind: valence offset +1.50 eV, conduction offset +2.37 eV, dipole +2.65 eV and work of separation 1.25 J/m², with a bare ionisation energy of 4.12 eV for SrMnO₃ and Mn–O nearest across (its joined cell's furthest atom, of Sr, moved 0.19 Å; less sure, for charge in r²SCAN's own bands and states deep in a bare slab's gap)"], "bonding": "shortest distance across 2.20 Å (Mn–O, the film's atom first); contacts within 1.17 times their covalent radii and 0.7 Å of both atoms' shortest: Mn–O 13.9 per nm² at 2.20–2.21 Å, S–Mn 7.0 per nm² at 2.32–2.37 Å", "magnetism": ["bulk SrMnO₃ is antiferromagnetic, with 2.7 µB on Mn, which came lowest from 4 collinear starts in VASP's r²SCAN before it was relaxed, by 11 meV for each magnetic atom; longer and non-collinear orders weren't tried, and the real crystal's may differ", "in our DFT code's spheres, which differ from VASP's, its magnetic atoms nearest the interface have 2.4 to 2.8 µB on Mn, against 2.3 µB on Mn at the bare face; inside the slab they have 2.4 µB on Mn", "SrMnO₃'s cells are counted as magnetic ones, and its slab's moments needn't cancel", "SrMnO₃'s edges leave out spin–orbit coupling", "bulk MnS is antiferromagnetic, with 4.3 µB on Mn, which came lowest from 3 collinear starts in VASP's r²SCAN before it was relaxed, by 76 meV for each magnetic atom; longer and non-collinear orders weren't tried, and the real crystal's may differ", "in our DFT code's spheres, which differ from VASP's, its magnetic atoms nearest the interface have 4.2 µB on Mn, against 4.3 µB on Mn at the bare face; inside the slab they have 4.3 µB on Mn", "MnS's cells are counted as magnetic ones, and its slab's moments needn't cancel", "with spins started as in the bulk, the joined cell has 0.0 µB, and its parts 0.0"], "moments_of_the_structures_atoms_bohr_magnetons": [-0.0, 0.02, -0.0, -0.02, 2.4, -0.0, 0.0, -2.4, 0.0, -0.0, -0.0, -0.01, -0.0, 0.01, 2.39, 0.0, -0.0, -2.39, -0.0, -0.0, -0.0, -0.0, -0.0, 0.0, 2.39, 0.0, 0.0, -2.38, 0.0, 0.0, 0.0, 0.0, -0.0, -0.0, 2.4, 0.0, -0.0, -2.38, -0.0, -0.0, 0.0, 0.01, 0.0, -0.01, 2.41, -0.0, 0.0, -2.35, 0.0, 0.0, -0.0, 0.02, -0.0, -0.03, 2.78, 0.04, -0.02, -2.42, -0.04, -0.0, -0.0, 0.02, -0.0, -0.02, 2.4, -0.0, 0.0, -2.4, -0.0, -0.0, -0.0, -0.01, -0.0, 0.01, 2.39, 0.0, 0.0, -2.39, -0.0, 0.0, -0.0, -0.0, -0.0, 0.0, 2.38, -0.0, -0.0, -2.39, -0.0, -0.0, -0.0, 0.0, 0.0, -0.0, 2.38, 0.0, 0.0, -2.4, -0.0, 0.0, -0.0, 0.01, -0.0, -0.01, 2.35, -0.0, -0.0, -2.41, 0.0, -0.0, 0.0, 0.03, 0.0, -0.02, 2.42, -0.03, 0.02, -2.78, 0.03, 0.0, 4.31, 0.02, -4.31, -0.02, 4.35, -0.01, -4.35, 0.01, 4.3, 0.0, -4.3, -0.0, 4.3, -0.0, -4.3, 0.0, 4.26, -0.01, -4.26, 0.01, 4.07, -0.0, -4.07, 0.0, 4.16, 0.07, -4.16, -0.07, 4.31, 0.02, -4.31, -0.02, 4.35, -0.01, -4.35, 0.01, 4.3, 0.0, -4.3, -0.0, 4.3, -0.0, -4.3, 0.0, 4.26, 0.01, -4.26, -0.01, 4.23, -0.0, -4.23, 0.0, 4.16, -0.03, -4.16, 0.03], "structure": {"cell_A": [[5.358, 5.358, 0.0], [-5.358, 5.358, 0.0], [0.0, 0.0, 51.84]], "symbols": "Sr O Sr O Mn O O Mn O O Sr O Sr O Mn O O Mn O O Sr O Sr O Mn O O Mn O O Sr O Sr O Mn O O Mn O O Sr O Sr O Mn O O Mn O O Sr O Sr O Mn O O Mn O O Sr O Sr O Mn O O Mn O O Sr O Sr O Mn O O Mn O O Sr O Sr O Mn O O Mn O O Sr O Sr O Mn O O Mn O O Sr O Sr O Mn O O Mn O O Sr O Sr O Mn O O Mn O O Mn S Mn S Mn S Mn S Mn S Mn S Mn S Mn S Mn S Mn S Mn S Mn S Mn S Mn S Mn S Mn S Mn S Mn S Mn S Mn S Mn S Mn S Mn S Mn S Mn S Mn S Mn S Mn S", "substrate_atoms": 120, "positions_from_the_learned_potential_A": [[-2.68, 5.36, 6.83], [0.0, 10.71, 6.69], [0.0, 2.68, 6.83], [-2.68, 8.04, 6.69], [0.0, 10.72, 8.56], [1.34, 4.02, 8.6], [-4.02, 6.7, 8.6], [-2.68, 8.04, 8.56], [-1.34, 6.7, 8.6], [4.02, 4.02, 8.6], [-0.0, 2.68, 10.51], [-2.68, 8.04, 10.49], [-2.68, 5.36, 10.51], [5.36, 5.36, 10.49], [2.68, 2.68, 12.39], [-1.34, 6.7, 12.39], [4.02, 4.02, 12.39], [0.0, 0.0, 12.39], [1.34, 4.02, 12.39], [-4.02, 6.7, 12.39], [-2.68, 5.36, 14.29], [0.0, 0.0, 14.29], [0.0, 2.68, 14.29], [2.68, 2.68, 14.29], [0.0, 0.0, 16.18], [1.34, 4.02, 16.18], [1.34, 1.34, 16.18], [2.68, 2.68, 16.18], [-1.34, 6.7, 16.18], [4.02, 4.02, 16.18], [0.0, 2.68, 18.08], [2.68, 2.68, 18.08], [-2.68, 5.36, 18.08], [0.0, 0.0, 18.08], [2.68, 2.68, 19.97], [-1.34, 6.7, 19.97], [4.02, 4.02, 19.97], [0.0, 0.0, 19.97], [1.34, 4.02, 19.97], [1.34, 1.34, 19.97], [-2.68, 5.36, 21.87], [0.0, 0.0, 21.87], [0.0, 2.68, 21.87], [2.68, 2.68, 21.87], [0.0, 10.72, 23.76], [1.36, 4.04, 23.78], [1.32, 1.36, 23.78], [-2.68, 8.04, 23.76], [-1.36, 6.67, 23.78], [-1.32, 9.35, 23.78], [-0.0, 2.68, 25.63], [-2.68, 8.03, 25.7], [-2.68, 5.36, 25.63], [0.0, 0.0, 25.71], [-2.68, 8.04, 27.61], [-1.02, 7.01, 27.66], [3.7, 4.33, 27.65], [-5.36, 5.36, 27.61], [1.02, 3.7, 27.65], [-3.7, 6.38, 27.66], [2.68, 5.36, 6.83], [0.0, 5.36, 6.69], [0.0, 8.04, 6.83], [2.68, 8.04, 6.69], [0.0, 5.36, 8.56], [1.34, 9.37, 8.6], [1.34, 6.7, 8.6], [2.68, 8.04, 8.56], [-1.34, 1.34, 8.6], [-1.34, 4.02, 8.6], [-0.0, 8.04, 10.51], [-2.68, 2.68, 10.49], [2.68, 5.36, 10.51], [-0.0, 5.36, 10.49], [-2.68, 2.68, 12.39], [4.02, 6.7, 12.39], [-1.34, 4.02, 12.39], [0.0, 5.36, 12.39], [1.34, 9.38, 12.39], [1.34, 6.7, 12.39], [2.68, 5.36, 14.29], [0.0, 5.36, 14.29], [-0.0, 8.04, 14.29], [-2.68, 2.68, 14.29], [0.0, 5.36, 16.18], [1.34, 9.38, 16.18], [1.34, 6.7, 16.18], [-2.68, 2.68, 16.18], [4.02, 6.7, 16.18], [-1.34, 4.02, 16.18], [-0.0, 8.04, 18.08], [-2.68, 2.68, 18.08], [2.68, 5.36, 18.08], [0.0, 5.36, 18.08], [-2.68, 2.68, 19.97], [4.02, 6.7, 19.97], [-1.34, 4.02, 19.97], [0.0, 5.36, 19.97], [1.34, 9.38, 19.97], [1.34, 6.7, 19.97], [2.68, 5.36, 21.87], [0.0, 5.36, 21.87], [-0.0, 8.04, 21.87], [-2.68, 2.68, 21.87], [-0.0, 5.36, 23.76], [-3.99, 4.04, 23.78], [1.32, 6.72, 23.78], [2.68, 8.04, 23.76], [3.99, 6.67, 23.78], [-1.32, 4.0, 23.78], [-0.0, 8.04, 25.63], [-2.68, 2.68, 25.7], [2.68, 5.36, 25.62], [-0.0, 5.36, 25.7], [-2.68, 2.68, 27.61], [-1.02, 1.66, 27.66], [-1.65, 4.33, 27.66], [0.0, 5.36, 27.61], [1.02, 9.06, 27.65], [1.66, 6.38, 27.66], [2.66, 5.39, 44.97], [2.66, 2.7, 45.15], [-0.02, 8.07, 44.98], [-0.02, 5.38, 45.15], [2.65, 2.7, 42.58], [-0.02, 8.06, 42.51], [-0.02, 5.38, 42.58], [2.66, 5.38, 42.51], [-0.02, 8.06, 39.99], [-0.02, 5.39, 39.99], [2.65, 5.39, 39.99], [2.65, 2.71, 39.99], [-0.01, 5.37, 37.47], [2.67, 5.37, 37.47], [2.67, 2.69, 37.47], [-0.01, 8.05, 37.47], [2.68, 5.36, 34.95], [2.68, 2.68, 34.95], [-0.0, 8.04, 34.95], [-0.0, 5.36, 34.95], [2.67, 2.69, 32.45], [-0.0, 8.04, 32.39], [-0.01, 5.37, 32.45], [2.67, 5.36, 32.39], [0.0, 8.04, 29.32], [-0.0, 5.35, 29.9], [2.68, 5.36, 29.32], [2.67, 2.69, 29.9], [-0.02, 2.71, 44.97], [5.34, 5.38, 45.15], [-2.7, 5.39, 44.98], [2.65, 8.06, 45.15], [5.33, 5.38, 42.58], [-2.7, 5.38, 42.51], [-2.7, 2.71, 42.58], [-0.02, 2.7, 42.51], [-2.7, 5.39, 39.99], [-2.7, 2.71, 39.99], [-0.02, 2.71, 39.99], [-0.02, 0.03, 39.99], [-2.69, 2.69, 37.47], [-0.01, 2.69, 37.47], [-0.01, 0.02, 37.47], [-2.69, 5.37, 37.47], [-0.0, 2.68, 34.95], [-0.0, 0.0, 34.95], [-2.68, 5.36, 34.95], [-2.68, 2.68, 34.95], [-0.01, 0.01, 32.45], [-2.68, 5.36, 32.38], [2.67, 8.04, 32.45], [-0.01, 2.68, 32.38], [-2.68, 5.36, 29.33], [2.67, 8.04, 29.9], [0.0, 2.68, 29.32], [5.35, 5.36, 29.9]], "relaxed_positions_A": [[-2.68, 5.36, 6.83], [0.0, 10.71, 6.69], [0.0, 2.68, 6.83], [-2.68, 8.04, 6.69], [0.0, 10.72, 8.56], [1.34, 4.02, 8.6], [-4.02, 6.7, 8.6], [-2.68, 8.04, 8.56], [-1.34, 6.7, 8.6], [4.02, 4.02, 8.6], [-0.0, 2.68, 10.51], [-2.68, 8.04, 10.49], [-2.68, 5.36, 10.51], [5.36, 5.36, 10.49], [2.68, 2.68, 12.39], [-1.34, 6.7, 12.39], [4.02, 4.02, 12.39], [0.0, 0.0, 12.39], [1.34, 4.02, 12.39], [-4.02, 6.7, 12.39], [-2.68, 5.36, 14.29], [0.0, 0.0, 14.29], [0.0, 2.68, 14.29], [2.68, 2.68, 14.29], [0.0, 0.0, 16.18], [1.34, 4.02, 16.18], [1.34, 1.34, 16.18], [2.68, 2.68, 16.18], [-1.34, 6.7, 16.18], [4.02, 4.02, 16.18], [0.0, 2.68, 18.08], [2.68, 2.68, 18.08], [-2.68, 5.36, 18.08], [0.0, 0.0, 18.08], [2.68, 2.68, 19.97], [-1.34, 6.7, 19.97], [4.02, 4.02, 19.97], [0.0, 0.0, 19.97], [1.34, 4.02, 19.97], [1.34, 1.34, 19.97], [-2.68, 5.36, 21.87], [0.0, 0.0, 21.87], [0.0, 2.68, 21.87], [2.68, 2.68, 21.87], [-0.0, 10.72, 23.76], [1.36, 4.04, 23.76], [1.32, 1.36, 23.77], [-2.68, 8.04, 23.77], [-1.36, 6.68, 23.76], [-1.32, 9.36, 23.77], [0.0, 2.69, 25.6], [-2.68, 8.04, 25.65], [-2.68, 5.36, 25.6], [-0.01, 0.0, 25.69], [-2.69, 8.05, 27.61], [-1.05, 6.99, 27.69], [3.72, 4.32, 27.68], [-5.35, 5.36, 27.6], [1.05, 3.73, 27.69], [-3.73, 6.4, 27.68], [2.68, 5.36, 6.83], [0.0, 5.36, 6.69], [0.0, 8.04, 6.83], [2.68, 8.04, 6.69], [0.0, 5.36, 8.56], [1.34, 9.37, 8.6], [1.34, 6.7, 8.6], [2.68, 8.04, 8.56], [-1.34, 1.34, 8.6], [-1.34, 4.02, 8.6], [-0.0, 8.04, 10.51], [-2.68, 2.68, 10.49], [2.68, 5.36, 10.51], [-0.0, 5.36, 10.49], [-2.68, 2.68, 12.39], [4.02, 6.7, 12.39], [-1.34, 4.02, 12.39], [0.0, 5.36, 12.39], [1.34, 9.38, 12.39], [1.34, 6.7, 12.39], [2.68, 5.36, 14.29], [0.0, 5.36, 14.29], [0.0, 8.04, 14.29], [-2.68, 2.68, 14.29], [0.0, 5.36, 16.18], [1.34, 9.38, 16.18], [1.34, 6.7, 16.18], [-2.68, 2.68, 16.18], [4.02, 6.7, 16.18], [-1.34, 4.02, 16.18], [0.0, 8.04, 18.08], [-2.68, 2.68, 18.08], [2.68, 5.36, 18.08], [0.0, 5.36, 18.08], [-2.68, 2.68, 19.97], [4.02, 6.7, 19.97], [-1.34, 4.02, 19.97], [0.0, 5.36, 19.97], [1.34, 9.38, 19.97], [1.34, 6.7, 19.97], [2.68, 5.36, 21.87], [0.0, 5.36, 21.87], [0.0, 8.04, 21.87], [-2.68, 2.68, 21.87], [-0.0, 5.36, 23.77], [-4.0, 4.04, 23.78], [1.32, 6.72, 23.77], [2.68, 8.04, 23.76], [4.0, 6.68, 23.78], [-1.32, 4.0, 23.77], [-0.01, 8.03, 25.6], [-2.68, 2.68, 25.69], [2.67, 5.36, 25.6], [0.0, 5.36, 25.65], [-2.68, 2.67, 27.6], [-1.05, 1.65, 27.67], [-1.64, 4.32, 27.68], [-0.01, 5.37, 27.61], [1.03, 9.09, 27.67], [1.64, 6.41, 27.68], [2.64, 5.41, 44.85], [2.64, 2.72, 45.03], [-0.04, 8.09, 44.85], [-0.04, 5.4, 45.03], [2.63, 2.72, 42.46], [-0.04, 8.08, 42.39], [-0.04, 5.4, 42.45], [2.64, 5.4, 42.38], [-0.04, 8.08, 39.87], [-0.04, 5.4, 39.87], [2.63, 5.4, 39.87], [2.63, 2.72, 39.87], [-0.03, 5.39, 37.35], [2.65, 5.39, 37.35], [2.65, 2.71, 37.35], [-0.03, 8.07, 37.35], [2.66, 5.38, 34.83], [2.66, 2.7, 34.83], [-0.02, 8.06, 34.83], [-0.02, 5.38, 34.83], [2.72, 2.64, 32.37], [-0.02, 8.02, 32.34], [0.04, 5.32, 32.37], [2.66, 5.34, 32.34], [-0.0, 8.04, 29.32], [-0.01, 5.35, 29.98], [2.68, 5.36, 29.31], [2.68, 2.69, 29.98], [-0.04, 2.73, 44.85], [5.32, 5.4, 45.03], [-2.72, 5.41, 44.85], [2.63, 8.08, 45.03], [5.31, 5.4, 42.46], [-2.72, 5.4, 42.39], [-2.72, 2.72, 42.45], [-0.04, 2.72, 42.38], [-2.72, 5.4, 39.87], [-2.72, 2.72, 39.87], [-0.04, 2.72, 39.87], [-0.04, 0.04, 39.87], [-2.71, 2.71, 37.35], [-0.03, 2.71, 37.35], [-0.03, 0.03, 37.35], [-2.71, 5.39, 37.35], [-0.02, 2.7, 34.83], [-0.02, 0.02, 34.83], [-2.7, 5.38, 34.83], [-2.7, 2.7, 34.83], [0.07, -0.07, 32.38], [-2.66, 5.38, 32.34], [2.75, 7.97, 32.38], [0.01, 2.7, 32.34], [-2.68, 5.36, 29.31], [2.65, 8.06, 29.92], [-0.0, 2.68, 29.32], [5.34, 5.39, 29.92]], "largest_force_eV_per_A": 0.055}, "notes_on_the_results": {"warnings": ["Alone, the slab of SrMnO₃ has states deep in its gap, as a face that isn't fully reconstructed does. Its bare levels, the dipole and the work may therefore be far from a real surface's, and so may the line-up where the crystals hardly bond.", "In r²SCAN's narrower gaps the two crystals' bands overlap, so charge that passes between them may make the offsets too small."]}, "run_times": ["structure search with the learned potential PET-MAD and D3 (176 atoms): 385 s on 16 vCPUs (Intel Xeon).", "r²SCAN+rVV10 potentials and edges of a bulk crystal in our DFT code, 2 runs (4 to 10 atoms): 8 to 9 s each on 16 vCPUs (AMD EPYC).", "HSE06 band edges of a bulk crystal in our DFT code, 2 runs (4 to 10 atoms): 10 s each on 16 vCPUs (AMD EPYC, Intel Xeon).", "r²SCAN+rVV10 relaxation of a slab in our DFT code, 5 runs (56 to 176 atoms): 155 to 2,489 s each on 16 vCPUs (Intel Xeon).", "r²SCAN+rVV10 single point of a slab in our DFT code, 2 runs (176 atoms): 815 to 1,050 s each on 60 vCPUs (Intel Xeon).", "r²SCAN+rVV10 single point of a slab in our DFT code, 3 runs (56 to 120 atoms): 158 to 376 s each on 16 vCPUs (Intel Xeon)."]}